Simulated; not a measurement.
{"series": "Adsorption of N on bare HfO₂", "what_changes": "its form and face", "about": "These values are gathered from the members' own records, and the series may have further members that aren't given here. A pair of members is compared in the methods that have both. The methods disagree on it if two put it in opposite orders, each by more than any stated margin, and it's otherwise too close to tell if one is within that margin. Signs are counted likewise. A percentage is null where the mean size is within the margin. Agreement between methods doesn't show that they're right.", "quantities": [{"quantity": "adsorption energy, in eV", "methods_and_checks": ["Plane-wave PAW DFT, with one adsorbate in a periodic slab's cell. A learned potential proposed the poses, r²SCAN+rVV10 relaxed the best, and the other functionals took its lowest structure, which they relaxed again on metals and left as it was elsewhere, so another form may be lower in them. Each value is for the lowest structure found in which the adsorbate stays whole, counted from the clean slab and the free adsorbate, and is negative for binding. A member that reacted in every start, or in effect in its lowest structure, is missing. Reactions weren't searched for and no barrier was calculated, so a member with no remark on a lower product may be only metastable too. Members can also differ in their cell, as each one's coverage shows, and unlike surfaces in their slab's thickness and in how fully they're ended."], "members": [{"member": "bare monoclinic HfO₂(-111)", "note": "0.8 per nm²; N bonded to the surface's Hf at 2.07 Å, with 1 Hf–O bond of the slab opened; its class is unchecked against measurements", "r²SCAN+rVV10": -1.96, "rev-vdW-DF2": -2.31, "RPBE-D3": -2.12, "HSE06-D3": -2.05, "ωB97M-V": -1.81}, {"member": "bare monoclinic HfO₂(001)", "note": "0.9 per nm²; N bonded to the surface's Hf at 2.23 Å, with 1 Hf–O bond of the slab opened; counted from a metastable form of the clean slab; its class is unchecked against measurements", "r²SCAN+rVV10": -2.54, "rev-vdW-DF2": -2.75, "RPBE-D3": -2.47, "HSE06-D3": -2.59, "ωB97M-V": -2.42}, {"member": "bare amorphous HfO₂", "note": "0.8 per nm²; N bonded to the surface's Hf at 2.20 Å, with 2 Hf–O bonds of the slab opened; its class is unchecked against measurements", "r²SCAN+rVV10": -2.0, "rev-vdW-DF2": -2.3, "RPBE-D3": -2.02, "HSE06-D3": -2.04, "ωB97M-V": -1.86}], "agreement": {"margin": 0.05, "all methods": {"on_each_member's_sign": {"agree": 3, "disagree": 0}, "on_each_pair's_order": {"agree": 2, "disagree": 0, "too_close_to_tell": 1}}, "rev-vdW-DF2 against r²SCAN+rVV10": {"on_each_member's_sign": {"agree": 3, "disagree": 0}, "on_each_pair's_order": {"agree": 2, "disagree": 0, "too_close_to_tell": 1}, "mean_difference": -0.287, "mean_absolute_difference_as_percent_of_the_mean_size": 13.2, "mean_absolute_difference_in_changes_between_members_as_percent_of_their_mean_size": 24.1}, "RPBE-D3 against r²SCAN+rVV10": {"on_each_member's_sign": {"agree": 3, "disagree": 0}, "on_each_pair's_order": {"agree": 2, "disagree": 0, "too_close_to_tell": 1}, "mean_difference": -0.0367, "mean_absolute_difference_as_percent_of_the_mean_size": 3.8, "mean_absolute_difference_in_changes_between_members_as_percent_of_their_mean_size": 39.7}, "HSE06-D3 against r²SCAN+rVV10": {"on_each_member's_sign": {"agree": 3, "disagree": 0}, "on_each_pair's_order": {"agree": 2, "disagree": 0, "too_close_to_tell": 1}, "mean_difference": -0.06, "mean_absolute_difference_as_percent_of_the_mean_size": 2.8, "mean_absolute_difference_in_changes_between_members_as_percent_of_their_mean_size": 8.6}, "ωB97M-V against r²SCAN+rVV10": {"on_each_member's_sign": {"agree": 3, "disagree": 0}, "on_each_pair's_order": {"agree": 2, "disagree": 0, "too_close_to_tell": 1}, "mean_difference": 0.137, "mean_absolute_difference_as_percent_of_the_mean_size": 6.3, "mean_absolute_difference_in_changes_between_members_as_percent_of_their_mean_size": 5.2}}}]}